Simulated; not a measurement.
{"series": "The (10-10) films of Ru (hcp) with both faces ending in Ru that, as cut, lies 0.78 Å above the next layer, with H on the upper face", "what_changes": "the thickness", "about": "These values are gathered from the members' own records, and the series may have further members that aren't given here. A pair of members is compared in the methods that have both. The methods disagree on it if two put it in opposite orders, each by more than any stated margin, and it's otherwise too close to tell if one is within that margin. Signs are counted likewise. A percentage is null where the mean size is within the margin. Agreement between methods doesn't show that they're right.", "quantities": [{"quantity": "the ballistic conductance per area along [1-210], in 1/(fΩ m²)", "methods_and_checks": ["Plane-wave DFT in VASP, for perfect, free-standing cuts through the crystal, relaxed in r²SCAN, and scaled to each other method's lattice. The cover has one atom in each repeat of the bare film, or 8.7 per nm². It's perfectly ordered, so it changes the bands but scatters nothing. Its atoms lie 2.7 Å apart, in rows that are 4.3 Å apart and run at 0° to [1-210] and 90° to [0001]. Sizes are nominal. The ballistic conductance counts the open channels at 300 K, and isn't a resistivity. It hasn't been checked against measurements."], "members": [{"member": "0.70 nm, of Ru6H", "note": "It has moments in r²SCAN, unlike the bulk in these runs. r²SCAN tends to overestimate a metal's moments, so they may be too large or spurious. The methods differ by over half on the largest moment, which is part of their spread.", "r²SCAN": 1.47, "PBEsol": 1.58, "RPBE": 1.49}, {"member": "1.17 nm, of Ru10H", "note": "It has moments in r²SCAN, unlike the bulk in these runs. r²SCAN tends to overestimate a metal's moments, so they may be too large or spurious. The methods differ by over half on the largest moment, which is part of their spread.", "r²SCAN": 1.22, "PBEsol": 1.27, "RPBE": 1.21}], "agreement": {"margin": 0.04, "all methods": {"on_each_member's_sign": {"agree": 2, "disagree": 0}, "on_each_pair's_order": {"agree": 1, "disagree": 0}}, "PBEsol against r²SCAN": {"on_each_member's_sign": {"agree": 2, "disagree": 0}, "on_each_pair's_order": {"agree": 1, "disagree": 0}, "mean_difference": 0.08, "mean_absolute_difference_as_percent_of_the_mean_size": 5.9, "mean_absolute_difference_in_changes_between_members_as_percent_of_their_mean_size": 24.0}, "RPBE against r²SCAN": {"on_each_member's_sign": {"agree": 2, "disagree": 0}, "on_each_pair's_order": {"agree": 1, "disagree": 0}, "mean_difference": 0.005, "mean_absolute_difference_as_percent_of_the_mean_size": 1.1, "mean_absolute_difference_in_changes_between_members_as_percent_of_their_mean_size": 12.0}}}, {"quantity": "the ballistic conductance per area along [0001], in 1/(fΩ m²)", "methods_and_checks": ["Plane-wave DFT in VASP, for perfect, free-standing cuts through the crystal, relaxed in r²SCAN, and scaled to each other method's lattice. The cover has one atom in each repeat of the bare film, or 8.7 per nm². It's perfectly ordered, so it changes the bands but scatters nothing. Its atoms lie 2.7 Å apart, in rows that are 4.3 Å apart and run at 0° to [1-210] and 90° to [0001]. Sizes are nominal. The ballistic conductance counts the open channels at 300 K, and isn't a resistivity. It hasn't been checked against measurements."], "members": [{"member": "0.70 nm, of Ru6H", "note": "It has moments in r²SCAN, unlike the bulk in these runs. r²SCAN tends to overestimate a metal's moments, so they may be too large or spurious. The methods differ by over half on the largest moment, which is part of their spread.", "r²SCAN": 0.978, "PBEsol": 1.09, "RPBE": 0.995}, {"member": "1.17 nm, of Ru10H", "note": "It has moments in r²SCAN, unlike the bulk in these runs. r²SCAN tends to overestimate a metal's moments, so they may be too large or spurious. The methods differ by over half on the largest moment, which is part of their spread.", "r²SCAN": 0.898, "PBEsol": 0.963, "RPBE": 0.93}], "agreement": {"margin": 0.05, "all methods": {"on_each_member's_sign": {"agree": 2, "disagree": 0}, "on_each_pair's_order": {"agree": 1, "disagree": 0}}, "PBEsol against r²SCAN": {"on_each_member's_sign": {"agree": 2, "disagree": 0}, "on_each_pair's_order": {"agree": 1, "disagree": 0}, "mean_difference": 0.0885, "mean_absolute_difference_as_percent_of_the_mean_size": 9.4, "mean_absolute_difference_in_changes_between_members_as_percent_of_their_mean_size": 58.8}, "RPBE against r²SCAN": {"on_each_member's_sign": {"agree": 2, "disagree": 0}, "on_each_pair's_order": {"agree": 1, "disagree": 0}, "mean_difference": 0.0245, "mean_absolute_difference_as_percent_of_the_mean_size": 2.6, "mean_absolute_difference_in_changes_between_members_as_percent_of_their_mean_size": 18.8}}}, {"quantity": "the adsorption energy over half a molecule, in eV", "methods_and_checks": ["Plane-wave DFT in VASP, for perfect, free-standing cuts through the crystal, relaxed in r²SCAN, and scaled to each other method's lattice. The cover has one atom in each repeat of the bare film, or 8.7 per nm². It's perfectly ordered, so it changes the bands but scatters nothing. Its atoms lie 2.7 Å apart, in rows that are 4.3 Å apart and run at 0° to [1-210] and 90° to [0001]. Sizes are nominal. The ballistic conductance counts the open channels at 300 K, and isn't a resistivity. It hasn't been checked against measurements."], "members": [{"member": "0.70 nm, of Ru6H", "note": "It has moments in r²SCAN, unlike the bulk in these runs. r²SCAN tends to overestimate a metal's moments, so they may be too large or spurious. The methods differ by over half on the largest moment, which is part of their spread.", "r²SCAN": -0.67, "PBEsol": -0.8, "RPBE": -0.48}, {"member": "1.17 nm, of Ru10H", "note": "It has moments in r²SCAN, unlike the bulk in these runs. r²SCAN tends to overestimate a metal's moments, so they may be too large or spurious. The methods differ by over half on the largest moment, which is part of their spread.", "r²SCAN": -0.62, "PBEsol": -0.77, "RPBE": -0.45}], "agreement": {"margin": 0.03, "all methods": {"on_each_member's_sign": {"agree": 2, "disagree": 0}, "on_each_pair's_order": {"agree": 0, "disagree": 0, "too_close_to_tell": 1}}, "PBEsol against r²SCAN": {"on_each_member's_sign": {"agree": 2, "disagree": 0}, "on_each_pair's_order": {"agree": 0, "disagree": 0, "too_close_to_tell": 1}, "mean_difference": -0.14, "mean_absolute_difference_as_percent_of_the_mean_size": 21.7, "mean_absolute_difference_in_changes_between_members_as_percent_of_their_mean_size": 40.0}, "RPBE against r²SCAN": {"on_each_member's_sign": {"agree": 2, "disagree": 0}, "on_each_pair's_order": {"agree": 0, "disagree": 0, "too_close_to_tell": 1}, "mean_difference": 0.18, "mean_absolute_difference_as_percent_of_the_mean_size": 27.9, "mean_absolute_difference_in_changes_between_members_as_percent_of_their_mean_size": 40.0}}}]}